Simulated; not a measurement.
{"material": "Fm-3m NaCl(110) on P6₃/mmc SrAgP(10-10)", "family": "junctions of semiconductors and insulators", "design": {"substrate": "SrAgP", "film": "NaCl", "fit": 1}, "method": "One abrupt interface between two stoichiometric slabs in vacuum, at 0 K, with the film strained to the substrate. Indices are on the axes of each space group's standard setting. Each crystal was relaxed beforehand in r²SCAN+rVV10 in VASP. The learned potential PET-MAD ranked its faces and endings, and with D3 chose the arrangement, and but for magnetic metals and some other magnets set the film's thinning and inner displacements and each slab's far face, which DFT holds as they are. r²SCAN+rVV10 in our DFT code (PAW, 480 eV, dipole correction) relaxed up to 6 Å on each side of the interface, and the same atoms of each slab alone, for up to three pairs of endings. The values are those of the pair with the highest work of separation less the cost of its two cuts, which is the potential's less what the bare slabs gain in DFT. Band edges are those of the unstrained bulk crystals in HSE06, plus any spin–orbit shift from r²SCAN in VASP, lined up by the atoms' potentials in each slab's middle, and followed to the interface along any field there.", "check_against_measurements": {"summary": "The valence offsets were compared with published measurements on 103 pairs, whatever face was measured, and the conduction offsets on 40, many of them derived from measured gaps. They were 0.91 and 0.93 eV off (root mean square). Half of the valence offsets were within 0.38 eV, but 19 missed by over 1 eV, and the worst by 3.9 eV. Sorted afterwards, those with a face that is said to be made neutral by a partly filled plane, or with a warning of a field, did no better than predicting no change, and those with a gap of over 6 eV were about 1.2 eV off. The work and the dipole are unchecked. About a fifth of the library was added after this comparison: most of its magnets, ordered alloys and semimetals, every crystal of over 24 atoms, and those with Pr, Nd or a noble gas.", "properties": {"valence offset": {"bar": "missed, with a mean error in a change of 0.92 eV, against a bar of 0.35 and 1.76 for predicting no change", "least_change_taken_as_resolved": "0.95 eV"}, "conduction offset": {"bar": "missed, with a mean error in a change of 0.70 eV, against a bar of 0.35 and 1.42 for predicting no change", "least_change_taken_as_resolved": "0.95 eV"}}}, "known_limit": "Our DFT code often warns that a k-mesh, which is shifted off Γ, lacks the crystal's symmetry. For 107 bulk crystals with that warning, the HSE06 gaps were within 0.1 eV of VASP's. Its effect on the slabs is untested.", "warnings": ["Nothing tests how far the two crystals would react in time, or whether this interface could be grown. Other faces, endings or oxygen contents can give very different values."], "caution": "Some of these results are doubtful; see the notes after them.", "substrate": {"formula": "SrAgP", "space_group": "P6_3/mmc", "lattice_lengths_A": [4.394, 4.394, 8.251], "face": "(10-10)", "cells_in_the_ending": 1, "outer_planes_before_relaxing": "Ag, P at 1.3 Å, Sr₂ at 2.5 Å", "on_the_relaxed_bare_face": "each element's outermost atom lies at a depth of 0.0 Å for Ag, 1.0 Å for P and 2.3 Å for Sr", "hse06_gap_eV": 0.94, "r2scan_rvv10_gap_without_spin_orbit_coupling_eV": 0.6, "spin_orbit_coupling_included": true, "bare_ionisation_energy_eV": 3.62, "bare_electron_affinity_eV": 2.68}, "film": {"formula": "NaCl", "space_group": "Fm-3m", "lattice_lengths_A": [5.551, 5.551, 5.551], "face": "(110)", "cells_in_the_ending": 1, "outer_planes_before_relaxing": "NaCl, NaCl at 2.0 Å", "on_the_relaxed_bare_face": "each element's outermost atom lies at a depth of 0.0 Å for Cl and 0.2 Å for Na", "note": "The lattice lengths are the unstrained crystal's, and the bare levels the strained film's.", "hse06_gap_eV": 6.69, "r2scan_rvv10_gap_without_spin_orbit_coupling_eV": 6.02, "spin_orbit_coupling_included": false, "bare_ionisation_energy_eV": 7.73, "bare_electron_affinity_eV": 1.05}, "fit": "5 cells of NaCl(110) on 3 of SrAgP(10-10), with [1-11] along [1-21-3], in 108.8 Å² and 208 atoms; the film is strained by +2.7% and −2.8% in the plane and +0.6% along its normal", "values": {"valence_offset_eV": -5.62, "conduction_offset_eV": 0.12, "work_of_separation_J_per_m2": 0.32, "shortest_distance_across_A": 2.83, "interface_dipole_eV": -1.5, "alignment": "between types I and II, as the two conduction edges are nearly level"}, "standard_errors": {}, "definitions": {"valence_offset_eV": "The film's valence edge less the substrate's.", "conduction_offset_eV": "The film's conduction edge less the substrate's.", "work_of_separation_J_per_m2": "The energy to part the interface into two relaxed slabs, with the film still strained.", "shortest_distance_across_A": "The shortest distance between an atom of the substrate and one of the film.", "interface_dipole_eV": "How far joining raises the film's levels against the substrate's, from where a common vacuum level puts them."}, "search": ["the learned potential PET-MAD, with D3's dispersion, relaxed 32 placings, and has a work of separation of 0.54 J/m² for this one", "SrAgP ends, before relaxing and in one cell of its face, in Ag, P at 1.3 Å, Sr₂ at 2.5 Å", "NaCl ends, before relaxing and in one cell of its face, in NaCl, NaCl at 2.0 Å"], "other_endings": [], "bonding": "shortest distance across 2.83 Å (Cl–Ag, the film's atom first); contacts within 1.17 times their covalent radii and 0.7 Å of both atoms' shortest: Cl–Ag 0.9 per nm² at 2.83 Å, Na–P 1.8 per nm² at 2.88–2.90 Å, Na–Ag 5.5 per nm² at 2.92–3.35 Å, Cl–Sr 3.7 per nm² at 3.00–3.06 Å", "structure": {"cell_A": [[4.394, 8.251, 0.0], [-8.788, 8.251, 0.0], [0.0, 0.0, 57.6]], "symbols": "Ag P Sr Sr Ag P Ag P Sr Sr Ag P Ag P Sr Sr Ag P Ag P Sr Sr Ag P Ag P Sr Sr Ag P Ag P Sr Sr P Ag Ag P Sr Sr Ag P Ag P Sr Sr Ag P Ag P Sr Sr Ag P Ag P Sr Sr Ag P Ag P Sr Sr Ag P Ag P Sr Sr P Ag Ag P Sr Sr Ag P Ag P Sr Sr Ag P Ag P Sr Sr Ag P Ag P Sr Sr Ag P Ag P Sr Sr Ag P Ag P Sr Sr P Ag Na Cl Na Cl Na Cl Na Cl Na Cl Na Cl Na Cl Na Cl Na Cl Na Cl Na Cl Na Cl Na Cl Na Cl Na Cl Na Cl Na Cl Na Cl Na Cl Na Cl Na Cl Na Cl Na Cl Na Cl Na Cl Na Cl Na Cl Na Cl Na Cl Na Cl Na Cl Na Cl Na Cl Na Cl Na Cl Na Cl Na Cl Na Cl Na Cl Na Cl Na Cl Na Cl Na Cl Na Cl Na Cl Na Cl Na Cl Na Cl Na Cl Na Cl", "substrate_atoms": 108, "positions_from_the_learned_potential_A": [[-2.2, 14.44, 7.15], [-4.39, 14.44, 8.13], [-2.19, 8.26, 9.46], [-2.2, 12.37, 9.46], [-4.4, 6.19, 10.66], [-0.0, 10.32, 10.56], [-2.19, 10.31, 11.92], [-6.59, 6.19, 11.92], [-0.0, 8.25, 13.19], [-0.0, 12.38, 13.19], [-2.2, 14.44, 14.46], [-2.2, 10.31, 14.46], [-4.39, 10.31, 15.72], [-4.39, 14.44, 15.72], [-2.2, 8.25, 16.99], [-2.2, 12.38, 16.99], [-4.39, 6.19, 18.26], [-0.0, 10.31, 18.26], [-2.2, 10.31, 19.53], [-6.59, 6.19, 19.53], [-0.0, 8.25, 20.8], [-0.0, 12.38, 20.8], [-2.2, 14.44, 22.07], [-2.2, 10.31, 22.07], [-4.39, 10.31, 23.33], [-4.39, 14.44, 23.33], [-2.2, 8.25, 24.6], [-2.2, 12.38, 24.6], [-4.39, 6.19, 25.83], [0.02, 10.32, 25.85], [-2.2, 10.31, 27.07], [-6.57, 6.18, 27.17], [-4.4, 8.25, 28.26], [-4.39, 12.46, 28.51], [-2.21, 10.33, 29.55], [-4.34, 10.11, 30.71], [2.2, 6.19, 7.15], [0.0, 6.18, 8.13], [-6.59, 8.26, 9.46], [-6.59, 12.37, 9.46], [-4.4, 14.44, 10.66], [-4.39, 10.32, 10.56], [-6.59, 10.31, 11.92], [2.19, 6.19, 11.92], [-4.39, 8.25, 13.19], [-4.39, 12.38, 13.19], [2.2, 6.19, 14.46], [-6.59, 10.31, 14.46], [0.0, 2.06, 15.72], [0.0, 6.19, 15.72], [-6.59, 8.25, 16.99], [2.2, 4.13, 16.99], [-4.39, 14.44, 18.26], [-4.39, 10.31, 18.26], [-6.59, 10.31, 19.53], [2.2, 6.19, 19.53], [-4.39, 8.25, 20.8], [-4.39, 12.38, 20.8], [2.2, 6.19, 22.07], [-6.59, 10.31, 22.07], [0.0, 2.06, 23.33], [0.0, 6.19, 23.33], [-6.59, 8.25, 24.6], [2.2, 4.13, 24.6], [-4.38, 14.42, 25.88], [-4.42, 10.31, 25.86], [-6.64, 10.35, 27.18], [2.2, 6.2, 27.14], [-4.39, 16.27, 28.51], [-0.01, 4.34, 28.44], [-6.55, 10.41, 29.71], [-0.03, 2.12, 30.47], [-2.2, 6.19, 7.15], [-4.39, 6.18, 8.13], [2.2, 8.26, 9.46], [-2.2, 4.12, 9.46], [-0.0, 6.19, 10.66], [-0.0, 2.06, 10.56], [-2.19, 2.06, 11.92], [-2.2, 6.19, 11.92], [4.39, 8.25, 13.19], [-0.0, 4.13, 13.19], [-2.2, 6.19, 14.46], [2.2, 10.31, 14.46], [0.0, 10.31, 15.72], [-4.39, 6.19, 15.72], [2.2, 8.25, 16.99], [-2.2, 4.13, 16.99], [-0.0, 6.19, 18.26], [-0.0, 2.06, 18.26], [-2.2, 2.06, 19.53], [-2.2, 6.19, 19.53], [4.39, 8.25, 20.8], [-0.0, 4.13, 20.8], [-2.2, 6.19, 22.07], [2.2, 10.31, 22.07], [0.0, 10.31, 23.33], [-4.39, 6.19, 23.33], [2.2, 8.25, 24.6], [-2.2, 4.13, 24.6], [-0.01, 6.21, 25.86], [0.01, 2.08, 25.87], [2.26, 10.23, 27.15], [-2.22, 6.2, 27.16], [-0.01, 8.17, 28.49], [0.02, 12.34, 28.22], [2.14, 10.21, 29.66], [-0.09, 10.48, 30.7], [2.08, 5.79, 50.26], [-5.38, 11.57, 50.45], [-3.62, 12.39, 48.52], [0.33, 4.97, 48.43], [2.08, 5.79, 46.45], [-5.38, 11.57, 46.5], [-7.14, 10.74, 44.51], [-4.95, 14.87, 44.51], [2.08, 5.79, 42.53], [-5.39, 11.57, 42.53], [-3.63, 12.39, 40.56], [0.33, 4.97, 40.56], [2.08, 5.79, 38.59], [-5.39, 11.57, 38.59], [-3.65, 12.4, 36.68], [-4.93, 14.92, 36.49], [2.07, 5.82, 34.73], [-5.41, 11.72, 34.47], [-3.44, 12.43, 32.54], [-4.31, 14.33, 30.81], [-0.55, 10.74, 50.26], [0.77, 8.27, 50.45], [2.53, 9.09, 48.52], [-2.31, 9.92, 48.43], [-0.55, 10.74, 46.45], [0.77, 8.27, 46.5], [-0.99, 7.44, 44.51], [-3.19, 3.32, 44.51], [-0.55, 10.74, 42.53], [0.77, 8.27, 42.53], [2.52, 9.09, 40.56], [-2.31, 9.92, 40.56], [-0.55, 10.74, 38.59], [0.77, 8.27, 38.59], [2.52, 9.09, 36.64], [-3.19, 3.29, 36.63], [-0.61, 10.76, 34.79], [0.8, 8.19, 34.45], [2.3, 9.3, 32.46], [-3.34, 3.44, 32.87], [-7.58, 7.44, 50.26], [-1.86, 13.22, 50.45], [-4.5, 5.79, 48.52], [-4.94, 14.87, 48.43], [-7.58, 7.44, 46.45], [-1.87, 13.22, 46.5], [-3.63, 12.39, 44.51], [-5.82, 8.27, 44.51], [-7.58, 7.44, 42.53], [-1.87, 13.22, 42.53], [-4.51, 5.79, 40.56], [-4.95, 14.87, 40.56], [-7.58, 7.44, 38.59], [-1.87, 13.22, 38.59], [-4.5, 5.8, 36.69], [-5.83, 8.3, 36.61], [-7.46, 7.51, 34.65], [-1.95, 13.26, 34.68], [-4.48, 5.77, 32.98], [-5.62, 8.08, 32.72], [-1.43, 4.14, 50.26], [-0.1, 1.67, 50.45], [-7.14, 10.74, 48.52], [-3.19, 3.32, 48.43], [-1.43, 4.14, 46.45], [-0.11, 1.67, 46.5], [2.52, 9.09, 44.51], [0.33, 4.97, 44.51], [-1.43, 4.14, 42.53], [-0.11, 1.67, 42.53], [-7.14, 10.74, 40.56], [-3.19, 3.32, 40.56], [-1.43, 4.14, 38.59], [-0.11, 1.67, 38.59], [-7.14, 10.75, 36.65], [0.32, 4.94, 36.51], [-1.51, 4.07, 34.72], [-0.11, 1.66, 34.37], [-6.81, 10.42, 32.61], [-0.07, 6.24, 30.73], [-4.07, 9.09, 50.26], [-2.74, 6.62, 50.45], [-0.98, 7.44, 48.52], [-5.82, 8.27, 48.43], [-4.07, 9.09, 46.45], [-2.75, 6.62, 46.5], [-4.51, 5.79, 44.51], [-2.31, 9.92, 44.51], [-4.07, 9.09, 42.53], [-2.75, 6.62, 42.53], [-0.99, 7.44, 40.56], [-5.82, 8.27, 40.56], [-4.07, 9.09, 38.59], [-2.75, 6.62, 38.59], [-0.98, 7.46, 36.68], [-2.32, 9.91, 36.66], [-4.08, 9.07, 34.76], [-2.62, 6.61, 34.65], [-1.21, 7.73, 32.6], [-2.41, 10.02, 33.0]], "relaxed_positions_A": [[-2.2, 14.44, 7.15], [-4.39, 14.44, 8.13], [-2.19, 8.26, 9.46], [-2.2, 12.37, 9.46], [-4.4, 6.19, 10.66], [-0.0, 10.32, 10.56], [-2.19, 10.31, 11.92], [-6.59, 6.19, 11.92], [0.0, 8.25, 13.19], [0.0, 12.38, 13.19], [-2.2, 14.44, 14.46], [-2.2, 10.31, 14.46], [-4.39, 10.31, 15.72], [-4.39, 14.44, 15.72], [-2.2, 8.25, 16.99], [-2.2, 12.38, 16.99], [-4.39, 6.19, 18.26], [0.0, 10.31, 18.26], [-2.2, 10.31, 19.53], [-6.59, 6.19, 19.53], [0.0, 8.25, 20.8], [0.0, 12.38, 20.8], [-2.2, 14.44, 22.07], [-2.2, 10.31, 22.07], [-4.39, 10.31, 23.33], [-4.39, 14.44, 23.33], [-2.2, 8.25, 24.6], [-2.2, 12.38, 24.6], [-4.4, 6.18, 25.81], [0.01, 10.31, 25.88], [-2.21, 10.32, 27.12], [-6.57, 6.17, 27.18], [-4.42, 8.22, 28.22], [-4.42, 12.49, 28.48], [-2.22, 10.37, 29.63], [-4.39, 10.12, 30.63], [2.2, 6.19, 7.15], [0.0, 6.18, 8.13], [-6.59, 8.26, 9.46], [-6.59, 12.37, 9.46], [-4.4, 14.44, 10.66], [-4.39, 10.32, 10.56], [-6.59, 10.31, 11.92], [2.19, 6.19, 11.92], [-4.39, 8.25, 13.19], [-4.39, 12.38, 13.19], [2.2, 6.19, 14.46], [-6.59, 10.31, 14.46], [0.0, 2.06, 15.72], [0.0, 6.19, 15.72], [-6.59, 8.25, 16.99], [2.2, 4.13, 16.99], [-4.39, 14.44, 18.26], [-4.39, 10.31, 18.26], [-6.59, 10.31, 19.53], [2.2, 6.19, 19.53], [-4.39, 8.25, 20.8], [-4.39, 12.38, 20.8], [2.2, 6.19, 22.07], [-6.59, 10.31, 22.07], [0.0, 2.06, 23.33], [0.0, 6.19, 23.33], [-6.59, 8.25, 24.6], [2.2, 4.13, 24.6], [-4.38, 14.43, 25.87], [-4.42, 10.31, 25.89], [-6.63, 10.36, 27.17], [2.2, 6.2, 27.15], [-4.39, 16.29, 28.49], [-0.0, 4.33, 28.42], [-6.6, 10.4, 29.7], [-0.05, 2.11, 30.5], [-2.2, 6.19, 7.15], [-4.39, 6.18, 8.13], [2.2, 8.26, 9.46], [-2.2, 4.12, 9.46], [-0.0, 6.19, 10.66], [-0.0, 2.06, 10.56], [-2.19, 2.06, 11.92], [-2.2, 6.19, 11.92], [4.39, 8.25, 13.19], [0.0, 4.13, 13.19], [-2.2, 6.19, 14.46], [2.2, 10.31, 14.46], [0.0, 10.31, 15.72], [-4.39, 6.19, 15.72], [2.2, 8.25, 16.99], [-2.2, 4.13, 16.99], [0.0, 6.19, 18.26], [0.0, 2.06, 18.26], [-2.2, 2.06, 19.53], [-2.2, 6.19, 19.53], [4.39, 8.25, 20.8], [0.0, 4.13, 20.8], [-2.2, 6.19, 22.07], [2.2, 10.31, 22.07], [0.0, 10.31, 23.33], [-4.39, 6.19, 23.33], [2.2, 8.25, 24.6], [-2.2, 4.13, 24.6], [-0.01, 6.21, 25.86], [0.0, 2.07, 25.89], [2.24, 10.25, 27.15], [-2.23, 6.21, 27.18], [-0.0, 8.16, 28.47], [0.01, 12.38, 28.22], [2.13, 10.2, 29.66], [-0.06, 10.48, 30.68], [2.08, 5.79, 50.3], [-5.37, 11.57, 50.5], [-3.62, 12.4, 48.57], [0.33, 4.97, 48.48], [2.08, 5.79, 46.49], [-5.38, 11.57, 46.54], [-7.14, 10.75, 44.55], [-4.94, 14.87, 44.55], [2.09, 5.79, 42.58], [-5.38, 11.57, 42.58], [-3.63, 12.4, 40.6], [0.33, 4.97, 40.6], [2.09, 5.79, 38.63], [-5.38, 11.57, 38.63], [-3.65, 12.37, 36.61], [-4.94, 14.9, 36.57], [2.08, 5.81, 34.68], [-5.46, 11.69, 34.57], [-3.2, 12.36, 32.22], [-4.35, 14.37, 30.86], [-0.55, 10.74, 50.3], [0.78, 8.27, 50.5], [2.53, 9.1, 48.57], [-2.31, 9.92, 48.48], [-0.55, 10.74, 46.49], [0.77, 8.27, 46.54], [-0.99, 7.44, 44.55], [-3.19, 3.32, 44.55], [-0.55, 10.75, 42.58], [0.77, 8.27, 42.58], [2.53, 9.1, 40.6], [-2.31, 9.92, 40.6], [-0.55, 10.75, 38.63], [0.77, 8.27, 38.63], [2.53, 9.1, 36.57], [-3.17, 3.3, 36.71], [-0.56, 10.76, 34.82], [0.82, 8.18, 34.49], [2.31, 9.27, 32.4], [-3.3, 3.42, 32.97], [-7.58, 7.44, 50.3], [-1.86, 13.22, 50.5], [-4.5, 5.79, 48.57], [-4.94, 14.87, 48.48], [-7.58, 7.44, 46.49], [-1.87, 13.22, 46.54], [-3.63, 12.4, 44.55], [-5.82, 8.27, 44.55], [-7.58, 7.44, 42.58], [-1.87, 13.22, 42.58], [-4.5, 5.79, 40.6], [-4.94, 14.87, 40.6], [-7.58, 7.44, 38.63], [-1.87, 13.22, 38.63], [-4.49, 5.8, 36.64], [-5.85, 8.29, 36.7], [-7.49, 7.47, 34.65], [-1.93, 13.26, 34.69], [-4.44, 5.76, 32.89], [-5.66, 8.05, 32.82], [-1.43, 4.14, 50.3], [-0.1, 1.67, 50.5], [-7.13, 10.75, 48.57], [-3.18, 3.32, 48.48], [-1.43, 4.14, 46.49], [-0.11, 1.67, 46.54], [2.53, 9.1, 44.55], [0.33, 4.97, 44.55], [-1.43, 4.14, 42.58], [-0.11, 1.67, 42.58], [-7.14, 10.75, 40.6], [-3.19, 3.32, 40.6], [-1.43, 4.14, 38.63], [-0.11, 1.67, 38.63], [-7.15, 10.75, 36.6], [0.33, 4.96, 36.59], [-1.47, 4.1, 34.72], [-0.1, 1.65, 34.49], [-6.79, 10.44, 32.58], [-0.04, 6.23, 30.76], [-4.07, 9.09, 50.3], [-2.74, 6.62, 50.5], [-0.98, 7.44, 48.57], [-5.82, 8.27, 48.48], [-4.07, 9.09, 46.49], [-2.74, 6.62, 46.54], [-4.5, 5.79, 44.55], [-2.31, 9.92, 44.55], [-4.07, 9.1, 42.58], [-2.75, 6.62, 42.58], [-0.99, 7.44, 40.6], [-5.82, 8.27, 40.6], [-4.07, 9.1, 38.63], [-2.75, 6.62, 38.63], [-0.96, 7.48, 36.63], [-2.31, 9.91, 36.76], [-4.12, 9.07, 34.79], [-2.62, 6.62, 34.67], [-1.26, 7.86, 32.39], [-2.41, 10.03, 33.16]], "largest_force_eV_per_A": 0.031}, "notes_on_the_results": {"warnings": ["The joined cell has rearranged, moving an atom of Cl in NaCl by 2.4 Å, and another search could end elsewhere.", "The crystals have begun to react or mix, and the values include that. These atoms have lost at least half of their shortest bonds to their own crystal, and are bonded to the other: 2 Cl of NaCl (from Na to Sr)."]}, "run_times": ["structure search with the learned potential PET-MAD and D3 (208 atoms): 295 s on 16 vCPUs (AMD EPYC).", "r²SCAN+rVV10 potentials and edges of a bulk crystal in our DFT code, 2 runs (2 to 6 atoms): 4 s each on 16 vCPUs (AMD EPYC).", "HSE06 band edges of a bulk crystal in our DFT code, 2 runs (2 to 6 atoms): 5 to 20 s each on 16 vCPUs (Intel Xeon).", "r²SCAN+rVV10 relaxation of a slab in our DFT code, 3 runs (100 to 208 atoms): 56 to 1,098 s each on 16 vCPUs (Intel Xeon).", "r²SCAN+rVV10 single point of a slab in our DFT code, 3 runs (100 to 208 atoms): 73 to 615 s each on 16 vCPUs (Intel Xeon)."]}